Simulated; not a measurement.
{"formula": "La2CuP2O", "space_group": "C2/m", "property": "elastic stiffness", "method": {"name": "r²SCAN, from the stresses under strains of about 1% with the atoms relaxed, at 0 K", "program": "dft", "known_error": "In our tests of r²SCAN on semiconductors and insulators without moments, the bulk modulus was typically 6% from the measured one (167 crystals), and the shear modulus 4%, mostly too high (57)."}, "notes": ["The constants are the independent ones, in Voigt's notation, with x along a and y in the plane of a and b.", "The first three moduli are a polycrystal's, as Hill's means of Reuss's and Voigt's bounds, and they give the sound speeds and the Debye temperature. The hydrostatic bulk modulus is a single crystal's, in the limit of zero pressure. The minimum conductivity is Cahill's estimate of what vibrations alone would carry in the same solid fully disordered, at high temperature, and isn't the crystal's.", "An elastically stable crystal can still have unstable vibrations.", "The remaining notes are on the crystal's structure and ground state.", "r²SCAN puts Cu's and Ag's filled d levels too high, so such a compound's gap is typically 0.6 to 1.1 eV too narrow, and can close."], "values": {"bulk_modulus_GPa": 91.5, "shear_modulus_GPa": 43.0, "young_modulus_GPa": 112, "poisson_ratio": 0.3, "elastically_stable": true, "elastic_constants_GPa": {"C11": 183, "C12": 64.0, "C13": 43.5, "C22": 187, "C23": 56.8, "C33": 140, "C44": 35.6, "C55": 35.6, "C66": 47.5, "C15": -9.2, "C25": 14.5, "C35": -11.9, "C46": -15.7}, "density_g_per_cm3": 5.75, "hydrostatic_bulk_modulus_GPa": 89.9, "bulk_modulus_bounds_GPa": [89.9, 93.1], "shear_modulus_bounds_GPa": [39.3, 46.8], "universal_anisotropy_index": 0.99, "bulk_over_shear_modulus": 2.13, "young_moduli_along_x_y_z_GPa": [153, 139, 113], "linear_compressibilities_along_x_y_z_per_TPa": [3.44, 2.45, 5.23], "longitudinal_sound_speed_km_per_s": 5.09, "transverse_sound_speed_km_per_s": 2.73, "mean_sound_speed_km_per_s": 3.05, "debye_temperature_K": 334, "minimum_lattice_thermal_conductivity_W_per_m_K": 0.79}, "structure": {"cell": {"a": 15.122, "b": 4.153, "c": 10.043, "beta": 129.88}, "sites": [["La", "4i", 0.1287, 0, 0.4516], ["La", "4i", 0.173, 0, 0.1131], ["Cu", "4i", 0.4056, 0, 0.1897], ["P", "4i", 0.1437, 0, 0.7737], ["P", "4i", 0.4651, 0, 0.8632], ["O", "4i", 0.2776, 0, 0.424]], "relaxed_in": "r²SCAN", "starting_structure": "a guess, made by putting other elements into another crystal's structure, and relaxing or resizing it with learned potentials"}, "ground_state": {"method": "r²SCAN", "program": "dft", "energy_above_hull_meV_per_atom": 0, "magnetic_order": "none"}, "run_times": {"this_property": ["r²SCAN relaxation in a fixed cell for the elastic constants, 9 runs (12 atoms, 14×14×14 k-mesh): from 6.0 min (4 steps) to 22 min (10 steps) on 16 vCPUs (AMD EPYC), summing to 2.1 h.", "r²SCAN single point for the elastic constants (12 atoms, 14×14×14 k-mesh): 70 s on 16 vCPUs (AMD EPYC).", "Together these used 33 vCPU-hours."]}}